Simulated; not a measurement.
{"series": "Adsorption of Mo(CO)6 on the hydroxylated (100) faces of Si and Ge", "what_changes": "the share of Ge", "about": "These values are gathered from the members' own records, and the series may have further members that aren't given here. A pair of members is compared in the methods that have both. The methods disagree on it if two put it in opposite orders, each by more than any stated margin, and it's otherwise too close to tell if one is within that margin. Signs are counted likewise. A percentage is null where the mean size is within the margin. Agreement between methods doesn't show that they're right.", "quantities": [{"quantity": "adsorption energy, in eV", "methods_and_checks": ["Plane-wave PAW DFT, with one adsorbate in a periodic slab's cell. A learned potential proposed the poses, r²SCAN+rVV10 relaxed the best, and the other functionals took its lowest structure, which they relaxed again on metals and left as it was elsewhere, so another form may be lower in them. Each value is for the lowest structure found in which the adsorbate stays whole, counted from the clean slab and the free adsorbate, and is negative for binding. A member that reacted in every start, or in effect in its lowest structure, is missing. Reactions weren't searched for and no barrier was calculated, so a member with no remark on a lower product may be only metastable too. Members can also differ in their cell, as each one's coverage shows, and unlike surfaces in their slab's thickness and in how fully they're ended."], "members": [{"member": "Si(100)-(2×1), with one OH and one H on each dimer, and every OH on the same side of the row", "note": "0.8 per nm²; no bond to the surface; counted from a metastable form of the clean slab; its class is unchecked against measurements", "r²SCAN+rVV10": -0.48, "rev-vdW-DF2": -0.39, "RPBE-D3": -0.42, "HSE06-D3": -0.56, "ωB97M-V": -0.56}, {"member": "Si₀.₅Ge₀.₅(100), with OH on each dimer's Si and H on its Ge, on alternate sides of the row", "note": "0.8 per nm²; hydrogen-bonded; its class is unchecked against measurements", "r²SCAN+rVV10": -0.62, "rev-vdW-DF2": -0.5, "RPBE-D3": -0.53, "HSE06-D3": -0.69, "ωB97M-V": -0.68}, {"member": "Ge(100)-(2×1), with one OH and one H on each dimer, and every OH on the same side of the row", "note": "0.8 per nm²; no bond to the surface, reaching below the outermost atoms; its class is unchecked against measurements", "r²SCAN+rVV10": -0.6, "rev-vdW-DF2": -0.49, "RPBE-D3": -0.51, "HSE06-D3": -0.67, "ωB97M-V": -0.66}], "agreement": {"margin": 0.05, "all methods": {"on_each_member's_sign": {"agree": 3, "disagree": 0}, "on_each_pair's_order": {"agree": 2, "disagree": 0, "too_close_to_tell": 1}}, "rev-vdW-DF2 against r²SCAN+rVV10": {"on_each_member's_sign": {"agree": 3, "disagree": 0}, "on_each_pair's_order": {"agree": 2, "disagree": 0, "too_close_to_tell": 1}, "mean_difference": 0.107, "mean_absolute_difference_as_percent_of_the_mean_size": 18.8, "mean_absolute_difference_in_changes_between_members_as_percent_of_their_mean_size": 21.4}, "RPBE-D3 against r²SCAN+rVV10": {"on_each_member's_sign": {"agree": 3, "disagree": 0}, "on_each_pair's_order": {"agree": 2, "disagree": 0, "too_close_to_tell": 1}, "mean_difference": 0.08, "mean_absolute_difference_as_percent_of_the_mean_size": 14.1, "mean_absolute_difference_in_changes_between_members_as_percent_of_their_mean_size": 21.4}, "HSE06-D3 against r²SCAN+rVV10": {"on_each_member's_sign": {"agree": 3, "disagree": 0}, "on_each_pair's_order": {"agree": 2, "disagree": 0, "too_close_to_tell": 1}, "mean_difference": -0.0733, "mean_absolute_difference_as_percent_of_the_mean_size": 12.9, "mean_absolute_difference_in_changes_between_members_as_percent_of_their_mean_size": 7.1}, "ωB97M-V against r²SCAN+rVV10": {"on_each_member's_sign": {"agree": 3, "disagree": 0}, "on_each_pair's_order": {"agree": 2, "disagree": 0, "too_close_to_tell": 1}, "mean_difference": -0.0667, "mean_absolute_difference_as_percent_of_the_mean_size": 11.8, "mean_absolute_difference_in_changes_between_members_as_percent_of_their_mean_size": 14.3}}}]}